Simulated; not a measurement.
{"formula": "Fr3BiF7", "space_group": "Cm", "property": "band gap", "method": {"name": "HSE06, without phonons or spin–orbit coupling, but for the values that name the coupling", "program": "dft", "known_error": "We have no test on such magnets, and in our tests on 44 magnetic insulators of 3d metals HSE06 missed the measured gap by 0.7 eV on average."}, "notes": ["Whether the gap is direct is judged in the zone of the magnetic cell, which is twice as large as the crystal's primitive cell and folds its bands.", "That is with the moments along c, and is only an estimate, since a magnet's band edges may be other states in the two methods.", "The remaining notes are on the crystal's structure and ground state.", "Nearly all the compounds of Fr from which the hull is built are copies of like elements' compounds, so a missing competing phase is likelier than usual.", "r²SCAN can choose the wrong magnetic order, or give one to a crystal that really has none."], "caution": "The crystal's structure or ground state is in some doubt; see the notes after the results.", "structure": {"cell": {"a": 10.111, "b": 9.427, "c": 7.48, "beta": 131.19}, "sites": [["Fr", "2a", 0, 0, 0], ["Fr", "4b", 0.0105, 0.2612, 0.5487], ["Bi", "2a", 0.5448, 0, 0.0937], ["F", "2a", 0.3676, 0, 0.1656], ["F", "2a", 0.7071, 0, 0.9995], ["F", "2a", 0.8048, 0, 0.4731], ["F", "4b", 0.1068, 0.2804, 0.2345], ["F", "4b", 0.3707, 0.1413, 0.7904]], "relaxed_in": "r²SCAN", "starting_structure": "a guess, made by putting other elements into another crystal's structure, with its cell estimated from like compounds, by learned potentials and a fit to DFT's volumes"}, "values": {"band_gap_eV": 1.33, "gap_type": "indirect", "least_direct_gap_eV": 1.47, "band_gap_with_spin_orbit_eV": 1.31, "sizes_of_the_largest_moments_within_atomic_spheres_μB": {"Bi": 0.16, "F": 0.11}}, "ground_state": {"method": "r²SCAN", "program": "dft", "energy_above_hull_meV_per_atom": 38, "band_gap_eV": 0.49, "band_gap_with_spin_orbit_eV": 0.47, "magnetic_order": "antiferromagnetic"}, "notes_on_the_results": {"notes": ["The gap with spin–orbit coupling is HSE06's, less the 0.02 eV that the coupling takes from the gap in r²SCAN on this structure.", "The coupling changes the ground state's gap by at most a third, and on average narrows its direct gaps by under a third of the least one, so the bands are taken not to be inverted by it.", "The remaining notes are on the crystal's structure and ground state.", "Each spin is spread over several atoms or lies between them. The spin density's absolute value adds up to 1.10 μB per formula unit, and the moments within atomic spheres, without their signs, to 0.88. The state that counts as parallel spins has a net moment of 1.00 μB per formula unit.", "By the formula's charges, its Bi has a partly filled s shell, so in the real crystal those ions may split into two valences, and have no moments. In our tests the lowest forms of BaBiO₃, SrBiO₃ and BiO₂ had two Bi sites and no moments.", "Another opposed order of its spins, which wasn't relaxed, may lie as low, and would have somewhat different moments and bands."]}, "run_times": {"this_property": ["HSE06 single point with band energies (22 atoms, 8 k-points, bands at 4 k-points, spin-polarised): 9.6 min on 32 vCPUs (Intel Xeon)."]}}